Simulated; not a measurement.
{"formula": "La7Pt5In6Ge3", "space_group": "P-6", "property": "electric field gradients and quadrupole couplings", "method": {"name": "r²SCAN", "program": "dft", "known_error": "In our tests on 74 crystals, 83 quadrupole couplings of various elements lay typically 10% from the measured ones, and within 25% four times in five, though small ones can be far off."}, "notes": ["Spin–orbit coupling is left out, which can move the gradients at and beside Pt and In. In our tests it moved some heavy elements' by next to nothing, and Bi's in Bi₂Se₃ by over half."], "caution": "Some of these results are doubtful; see the notes after them.", "structure": {"cell": {"a": 11.804, "c": 4.283}, "sites": [["La", "1a", 0, 0, 0], ["La", "3j", 0.0743, 0.3803, 0], ["La", "3j", 0.3791, 0.297, 0], ["Pt", "1c", "1/3", "2/3", 0], ["Pt", "1e", "2/3", "1/3", 0], ["Pt", "3k", 0.252, 0.086, 0.5], ["In", "3k", 0.1647, 0.6452, 0.5], ["In", "3k", 0.5182, 0.1672, 0.5], ["Ge", "3k", 0.0818, 0.8427, 0.5]], "relaxed_in": "r²SCAN", "starting_structure": "a guess, made by putting other elements into another crystal's structure, and relaxing or resizing it with learned potentials"}, "values": {"sites": null}, "ground_state": {"method": "r²SCAN", "program": "dft", "energy_above_hull_meV_per_atom": 0, "magnetic_order": "none"}, "notes_on_the_results": {"notes": ["The gradients are for atoms at rest. Vzz is the tensor's principal value of largest size, in 10²¹ V/m², and η its asymmetry. A site's number counts its element's sites in the structure's order. None is given as a value, since a gradient at Pt didn't settle.", "At Pt1, Vzz = −1.74 along c and η = 0. A coarser mesh of k-points changes it by 22%.", "The gradient at Pt2 didn't settle, since its Vzz of about +2.39 changes by 0.92 on a coarser mesh of k-points.", "At Pt3, Vzz = +54.4 along c and η = 0.10.", "By Löwdin's projections, Pt1's d orbitals hold 9.01 electrons, and dxy + dx²−y² − (dxz + dyz)/2 − dz² is +0.04, with z along the axis of Vzz; Pt3's d orbitals hold 8.97 electrons, and dxy + dx²−y² − (dxz + dyz)/2 − dz² is −0.04, with z along the axis of Vzz. These counts move charge from anions to cations, so they compare only between sites with like neighbours, and to about 0.03 electron. A positive imbalance makes Vzz more positive, but uneven p orbitals, which aren't counted, often outweigh it.", "Vzz at other sites: La1 −2.83, La2 +7.81, La3 +12.4, In1 −7.51, In2 +11.9, Ge +9.60.", "At another element's site that isn't called unsure, a coarser mesh of k-points may change the gradient by up to a quarter, or by 0.04 × 10²¹ V/m² where it is small."]}, "run_times": {"this_property": ["r²SCAN single point with electric field gradients, 2 runs (21 atoms, 800 eV cutoff): 74 s (300 k-points) and 5.5 min (540 k-points) on 16 vCPUs.", "r²SCAN single point (21 atoms, 300 k-points): 91 s on 16 vCPUs (Intel Xeon).", "Together these used 2.2 vCPU-hours."]}}